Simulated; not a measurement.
{"property": "nucleation of a metal on a surface: a small cluster, flat against heaped", "metal": "Sb", "atoms": 3, "substrate": "bare GaN(10-10)", "series": ["Sb clusters on bare GaN(10-10), by the number of atoms", "Clusters of 3 atoms on bare GaN(10-10), by the metal", "Clusters of 3 Sb atoms, by the substrate"], "slab": "The slab was cut from the bulk crystal, with 4 bilayers and a bare, relaxed back. The lowest 2 are held. Its cell has 96 atoms.", "method": "Plane-wave PAW DFT, with a dipole correction, a 2×2 k-mesh and 0.03 eV of Gaussian smearing, from which the energies are extrapolated to none. r²SCAN+rVV10 (cutoff 510 eV) chose the structures. PBEsol (510 eV) and rev-vdW-DF2 (510 eV) relaxed those again wherever they give a value, with no wider search. All are on r²SCAN+rVV10's lattice. In the DFT code each final energy had a search for lower electronic states with collinear spins, which doesn't try every magnetic order. There is no spin–orbit, zero-point or thermal term, and no vibrations were calculated. The free atom is in each method's lowest state, which needn't be the real atom's.", "search": "The learned potentials PET-MAD-S v1.6.0 and PET-OMat-S v1.0.0 (with D3) and a third one relaxed 390 random, grown and altered starts, and any that split or came within 4.3 Å of its periodic image was dropped. r²SCAN+rVV10 at 450 eV on a 1×1 k-mesh shifted off Γ began to relax 16 of their low structures, and went on with 8, of which 2 had the full settings. A potential also chose some of the relaxations' steps, but every structure here ends on DFT's own forces (at most 0.06 eV/Å, or 0.08 in the other relaxed methods).", "definitions": "A cluster is heaped if an atom sits on top of others, or stands over 1.2 Å above one and clearly further from the slab, so an upright one counts. Any other is called flat, and can be tilted, puckered or even three-dimensional. Either may be a saddle. One under which a bond of the slab has parted counts apart, as reacted. Reactions, alloying and defects weren't searched for. But for their difference, the energies are of the lower of flat and heaped, and a positive binding is a gain.", "known_errors": "This method missed our own marks against measurements. In r²SCAN+rVV10, dimers' binding on metals had a median error of 47% (0.09 eV; always guessing the measured median gives 34%), too strong in 6 of 14, with the right sign in 10 of 11 changes over 0.1 eV. Lone atoms' binding, nearly all on metals, had a median error of 26% (0.53 eV; always guessing the measured median gives 15%), too strong in 21 of 26, with the right sign in 48 of 62 changes over 0.1 eV. Whether the flat cluster of six is the lower gave the observed wetting in 50 of 59 pairs, and wrongly said 'wets' in 9 and 'does not wet' in 0, while guessing that metals alone are wetted gets 50. No nitride, silica or passivated face was among these. A search of twice the effort from another seed, on 25 random pairs of this sort, ended over 0.1 eV lower for 8 of 129 structures and as much higher for 1 (by at most 1.2 eV, or 11% of that one's binding against free atoms). It found 6 forms that the first hadn't, and missed 3. With a denser mesh (and a metal one layer thicker) or a wider sheet, the binding per atom of 12 clusters of four against free atoms moved by at most 0.09 eV (2%). Heaped less flat moved by at most 0.11 eV (10% of its mean size), but for one case whose new search missed the lowest heap, by 2.0 eV.", "energies_eV": {"heaped less flat, for the whole cluster (positive if flat is lower)": {"r²SCAN+rVV10": 1.25, "PBEsol": 1.32, "rev-vdW-DF2": 1.28}, "binding per atom, against lone adatoms": {"r²SCAN+rVV10": 0.65, "PBEsol": 0.79, "rev-vdW-DF2": 0.68}, "binding of the last atom, against a lone adatom": {"r²SCAN+rVV10": 0.5, "PBEsol": 0.64, "rev-vdW-DF2": 0.48}, "binding per atom, against free atoms": {"r²SCAN+rVV10": 3.02, "PBEsol": 3.21, "rev-vdW-DF2": 3.13}}, "agreement_on_the_sign": {"heaped less flat, for the whole cluster (positive if flat is lower)": "all 3 methods agree", "binding per atom, against lone adatoms": "all 3 methods agree"}, "structures_in_r²SCAN+rVV10": {"surface_cell_ang": [[10.85, 0.0], [-4.94, 9.09]], "flat": {"shape": "planar", "raised_atoms": 0, "distances_between_neighbours_ang": [2.85, 2.89, 3.57], "each_atom's_nearest_in_the_slab_ang": ["Ga 2.77, Ga 2.78", "N 2.12", "N 2.11"], "heights_over_the_clean_slab's_highest_atom_but_H_ang": [2.41, 2.05, 1.85], "largest_move_of_a_slab_atom_but_H_ang": 0.42, "bader_charge_e": 0.68, "atoms'_Hirshfeld_moments_muB": [0.1, 0.0, 0.3], "moment_of_the_cell_muB": 1.0, "highest_filled_and_lowest_empty_level_on_the_mesh_from_the_vacuum_eV": [-5.1, -4.53], "binding_within_the_cluster_lifted_off_and_frozen_eV": 4.21, "binding_of_that_frozen_cluster_to_the_slab_eV": 4.84, "distance_to_its_periodic_image_ang": 7.4, "atoms_from_its_middle_ang": ["Sb 0.81 -1.74 0.31", "Sb -1.50 -0.04 -0.05", "Sb 0.68 1.78 -0.25"], "nearest_slab_atoms_ang": ["N 1.19 1.02 -2.15", "N -1.54 -0.53 -2.12", "Ga -0.54 -2.24 -2.06", "Ga 2.04 -0.76 -1.98", "Ga -0.36 3.87 -2.14", "Ga -0.49 0.78 -3.09", "Ga 2.35 2.33 -2.99"]}, "heaped": {"shape": "planar", "raised_atoms": 1, "distances_between_neighbours_ang": [2.71, 2.71], "each_atom's_nearest_in_the_slab_ang": ["N 3.91", "Ga 2.63", "N 2.09"], "heights_over_the_clean_slab's_highest_atom_but_H_ang": [3.9, 2.55, 1.83], "largest_move_of_a_slab_atom_but_H_ang": 0.43, "bader_charge_e": 0.4, "atoms'_Hirshfeld_moments_muB": [-0.3, 0.6, 0.5], "moment_of_the_cell_muB": 1.0, "highest_filled_and_lowest_empty_level_on_the_mesh_from_the_vacuum_eV": [-5.45, -4.24], "binding_within_the_cluster_lifted_off_and_frozen_eV": 3.9, "binding_of_that_frozen_cluster_to_the_slab_eV": 3.91, "distance_to_its_periodic_image_ang": 6.3, "atoms_from_its_middle_ang": ["Sb -0.10 0.17 1.14", "Sb 1.03 -1.89 -0.21", "Sb -0.93 1.72 -0.93"], "nearest_slab_atoms_ang": ["N -0.41 0.76 -2.71", "Ga 0.53 -0.98 -2.62", "Ga -1.99 3.68 -2.88", "Ga -2.13 0.52 -3.65", "Ga 0.73 2.07 -3.65", "N 2.07 -3.82 -2.77"]}}, "lone_adatom": {"binding_against_the_free_atom_eV": {"r²SCAN+rVV10": 2.36, "PBEsol": 2.42, "rev-vdW-DF2": 2.44}, "in_r²SCAN+rVV10": {"each_atom's_nearest_in_the_slab_ang": ["N 2.17"], "heights_over_the_clean_slab's_highest_atom_but_H_ang": [1.9], "largest_move_of_a_slab_atom_but_H_ang": 0.42, "bader_charge_e": 0.32, "atoms'_Hirshfeld_moments_muB": [0.8], "moment_of_the_cell_muB": 1.0, "highest_filled_and_lowest_empty_level_on_the_mesh_from_the_vacuum_eV": [-5.21, -3.83]}}, "free_atom's_unpaired_electrons": {"r²SCAN+rVV10": 3.0, "PBEsol": 3.0, "rev-vdW-DF2": 3.0, "HSE06+D3(BJ)": 3.0}, "clean_slab_in_r²SCAN+rVV10": {"band_edges_from_the_vacuum_on_a_2x2_mesh_through_Gamma_eV": [-5.87, -3.91]}, "other_runs": "Those of the lone adatom, the clean slab and the other references are in this pair's record of two atoms, and each smaller cluster's in its own.", "run_times": ["relaxations with a learned potential, and not DFT, 4 runs (99 atoms): 1 to 13 s each on one shared H100.", "search for a cluster's structures on the learned potential PET-MAD-S v1.6.0 (99 atoms): 513 s on 8 vCPUs (AMD EPYC).", "search for a cluster's structures on the learned potential PET-OMat-S v1.0.0 (99 atoms): 458 s on 8 vCPUs (AMD EPYC).", "r²SCAN+rVV10 points of a first look at a cluster, in the DFT code, 7 runs (99 atoms): 131 to 192 s each on 8 vCPUs (AMD EPYC 9755, Intel Xeon).", "r²SCAN+rVV10 points of a first look at a cluster (first steps chosen on PET-MAD-S v1.6.0, corrected to them), in the DFT code, 4 runs (99 atoms): 116 to 274 s each on 8 vCPUs (AMD EPYC 9755, Intel Xeon).", "r²SCAN+rVV10 points of a first look at a cluster (first steps chosen on PET-OMat-S v1.0.0, corrected to them), in the DFT code, 5 runs (99 atoms): 124 to 270 s each on 8 vCPUs (AMD EPYC 9755, Intel Xeon).", "r²SCAN+rVV10 points that relax a cluster (first steps chosen on PET-MAD-S v1.6.0, corrected to them), in the DFT code, 2 runs (99 atoms): 369 to 410 s each on 8 vCPUs (AMD EPYC 9755).", "r²SCAN+rVV10 points that relax a cluster (first steps chosen on PET-OMat-S v1.0.0, corrected to them), in the DFT code, 3 runs (99 atoms): 56 to 690 s each on 8 vCPUs (AMD EPYC 9755, Intel Xeon).", "r²SCAN+rVV10 points that relax a cluster, with the search for lower states (first steps chosen on PET-MAD-S v1.6.0, corrected to them), in the DFT code (99 atoms): 978 s on 16 vCPUs (Intel Xeon).", "r²SCAN+rVV10 points that relax a cluster, with the search for lower states, in the DFT code (99 atoms): 596 s on 16 vCPUs (AMD EPYC).", "PBEsol points that relax a cluster, with the search for lower states (first steps chosen on PET-MAD-S v1.6.0, corrected to them), in the DFT code (99 atoms): 846 s on 16 vCPUs (Intel Xeon).", "rev-vdW-DF2 points that relax a cluster, with the search for lower states (first steps chosen on PET-MAD-S v1.6.0, corrected to them), in the DFT code (99 atoms): 446 s on 16 vCPUs (Intel Xeon).", "r²SCAN+rVV10 single points of a cluster lifted off its slab, with the search for lower states, in the DFT code, 2 runs (3 atoms): 71 to 105 s each on 8 vCPUs (AMD EPYC 9755).", "PBEsol points that relax a cluster, with the search for lower states, in the DFT code (99 atoms): 714 s on 16 vCPUs (Intel Xeon).", "rev-vdW-DF2 points that relax a cluster, with the search for lower states, in the DFT code (99 atoms): 314 s on 16 vCPUs (AMD EPYC 9755)."]}